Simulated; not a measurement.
{"formula": "Rb2TiPoS2", "space_group": "Cmcm", "property": "band gap", "method": {"name": "HSE06, without phonons or spin–orbit coupling, but for the values that name the coupling", "program": "dft", "known_error": "We have no test against measurement on compounds of Po or At, and in our tests on 56 of Tl, Pb or Bi, HSE06 without spin–orbit coupling missed the measured gap by 0.5 eV on average, and was usually too wide."}, "notes": ["The change that spin–orbit coupling makes to the gap is from HSE06 made self-consistent with it.", "In our tests on 16 gaps under 4 eV, HSE06 with the coupling was 0.2 eV narrower than measured on average, and it can be 1 eV narrower in an ionic crystal.", "Coordinates of k are in the reciprocal axes of the conventional cell.", "The remaining notes are on the crystal's structure and ground state.", "Nearly all the compounds of Po from which the hull is built are copies of like elements' compounds, so a missing competing phase is likelier than usual."], "structure": {"cell": {"a": 11.879, "b": 9.536, "c": 6.57}, "sites": [["Rb", "8g", 0.1706, 0.1886, 0.25], ["Ti", "4c", 0, 0.5657, 0.25], ["Po", "4c", 0, 0.8474, 0.25], ["S", "8e", 0.3639, 0, 0]], "relaxed_in": "r²SCAN+rVV10", "starting_structure": "a guess, made by putting other elements into another crystal's structure, with its cell estimated from like compounds, by learned potentials and a fit to DFT's volumes"}, "values": {"band_gap_eV": 1.38, "gap_type": "direct", "valence_top_at": "zone-boundary point k = (1, 0, 0)", "conduction_bottom_at": "zone-boundary point k = (1, 0, 0)", "least_direct_gap_eV": 1.38, "band_gap_with_spin_orbit_eV": 1.22, "least_direct_gap_with_spin_orbit_eV": 1.22}, "ground_state": {"method": "r²SCAN+rVV10", "program": "dft", "energy_above_hull_meV_per_atom": 0, "band_gap_eV": 0.86, "band_gap_with_spin_orbit_eV": 0.7, "magnetic_order": "none"}, "notes_on_the_results": {"notes": ["The conduction bands are as low at Γ, to within 0.01 eV.", "The coupling changes the ground state's gap by at most a third, and on average narrows its direct gaps by under a third of the least one, so the bands are taken not to be inverted by it."]}, "run_times": {"this_property": ["HSE06 single point with band energies, 2 runs (12 atoms, bands at 2 k-points): 41 s (3×3×3 k-mesh) and 59 s (36 k-points) on 16 vCPUs.", "HSE06+SOC single point with band energies (12 atoms, 3×3×3 k-mesh, bands at 1 k-point): 7.2 min on 32 vCPUs (Intel Xeon).", "Together these used 4.3 vCPU-hours."]}}